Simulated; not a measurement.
{"formula": "FeAt2", "space_group": "Ibam", "property": "band gap", "method": {"name": "HSE06, without phonons or spin–orbit coupling, but for the values that name the coupling", "program": "dft", "known_error": "In our tests on 44 magnetic insulators of 3d metals, HSE06 missed the measured gap, mostly an edge of absorption, by 0.7 eV on average, and was usually too wide."}, "notes": ["Whether the gap is direct is judged in the zone of the magnetic cell, which is twice as large as the crystal's primitive cell and folds its bands.", "That is with the moments along c, and is only an estimate, since a magnet's band edges may be other states in the two methods.", "The remaining notes are on the crystal's structure and ground state.", "Nearly all the compounds of At from which the hull is built are copies of like elements' compounds, so a missing competing phase is likelier than usual.", "Spin–orbit coupling, left out unless a result names it, is strong in At. In our r²SCAN tests it raised four astatides' formation energies by 0.2 eV per At atom, lowered KAtF₄'s by as much, and narrowed the astatides' gaps by up to 0.9 eV.", "r²SCAN+rVV10 can choose the wrong magnetic order, or give one to a crystal that really has none."], "caution": "The crystal's structure or ground state is in some doubt; see the notes after the results.", "structure": {"cell": {"a": 6.31, "b": 12.537, "c": 5.779}, "sites": [["Fe", "4a", 0, 0, 0.25], ["At", "8j", 0.256, 0.1288, 0]], "relaxed_in": "r²SCAN+rVV10", "starting_structure": "a guess, made by putting other elements into another crystal's structure, with its cell estimated from like compounds, by learned potentials and a fit to DFT's volumes"}, "values": {"band_gap_eV": 1.83, "gap_type": "indirect", "least_direct_gap_eV": 1.86, "band_gap_with_spin_orbit_eV": 1.85}, "ground_state": {"method": "r²SCAN+rVV10", "program": "dft", "energy_above_hull_meV_per_atom": 0, "band_gap_eV": 1.05, "band_gap_with_spin_orbit_eV": 1.07, "magnetic_order": "antiferromagnetic"}, "notes_on_the_results": {"notes": ["The gap with spin–orbit coupling is HSE06's, plus the 0.02 eV that the coupling adds to the gap in r²SCAN+rVV10 on this structure.", "The coupling changes the ground state's gap by at most a third, and on average narrows its direct gaps by under a third of the least one, so the bands are taken not to be inverted by it.", "The remaining notes are on the crystal's structure and ground state.", "The crystal's relaxation moved far from the starting structure.", "The ground state's band edges weren't searched for again with spin–orbit coupling, so its gap with that may be too wide."]}, "run_times": {"this_property": ["HSE06 single point with band energies (12 atoms, 24 k-points, bands at 7 k-points, spin-polarised): 1.7 min on 16 vCPUs (AMD EPYC)."]}}